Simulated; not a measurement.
{"formula": "LiCePo2", "space_group": "R-3m", "property": "relaxed structure and formation energy", "method": {"name": "r²SCAN+rVV10", "program": "our DFT code", "known_error": "On compounds with a large volume per atom in our tests, it missed measured formation enthalpies by 0.06 eV per atom and volumes by 1.7% on average."}, "notes": ["One compound that might be among its lowest competing phases, Ce₁₀Po₁₉ (structure by analogy, space group P4_2/n, with 58 atoms in its primitive cell), went uncalculated, so the energy above the hull may be too low.", "A learned potential took the relaxation's first steps, and DFT finished it. No distortion of lower symmetry was looked for, except any that an order of spins or orbitals brings, so the crystal may be unstable against one.", "The values with spin–orbit coupling rest on a further run, with no atom moved and the spins started along c. All the others leave it out. In our tests on six compounds, our DFT code and VASP differed by 0.01 eV per atom on average in the coupling's effect on the formation energy.", "The hull is built from a list of measured and predicted phases of these elements, in the same method. Most of those were relaxed by a learned potential and then loosely by DFT, which in a few left the potential's cell as it was.", "Without spin–orbit coupling, which lowers free atoms of Tl, Pb, Bi and Po, the cohesive energy is too high.", "The density takes Po's mass number as 209.", "The formation energy is relative to bcc Li, fcc Ce and simple cubic Po.", "Our list of phases has no other structure of this formula, so none was compared.", "Nearly all the compounds of Po from which the hull is built are copies of like elements' compounds, so a missing competing phase is likelier than usual.", "r²SCAN leaves the 4f electron of trivalent Ce at the Fermi level, which can make an insulator a metal. A partly filled 4f shell has several states in r²SCAN, and a calculation can end in one that is up to 0.1 eV per atom above the lowest.", "Polonium has no stable isotope, so this crystal is radioactive.", "Its gap is called direct or indirect in the zone of the magnetic cell, which is twice as large as the crystal's primitive cell and folds its bands.", "With spin–orbit coupling a gap in r²SCAN+rVV10 is usually too narrow, so it needn't be nearer the real one than the gap without.", "r²SCAN+rVV10 can choose the wrong magnetic order, or give one to a crystal that really has none.", "The moment on Ce is the spin alone, without the orbital moment, which opposes the spin and is usually larger."], "caution": "Some of these results are doubtful; see the notes after them.", "structure": {"cell": {"a": 4.588, "c": 21.631}, "sites": [["Li", "3a", 0, 0, 0], ["Ce", "3b", 0, 0, 0.5], ["Po", "6c", 0, 0, 0.255]], "relaxed_in": "r²SCAN+rVV10", "before_relaxation": {"source": "a guess, made by putting other elements into another crystal's structure, with its cell estimated from like compounds, by learned potentials and a fit to DFT's volumes", "space_group": "R-3m", "cell": {"a": 4.61, "c": 21.684}, "sites": [["Li", "3a", 0, 0, 0], ["Ce", "3b", 0, 0, 0.5], ["Po", "6c", 0, 0, 0.2539]]}}, "values": {"formation_energy_eV_per_atom": -1.249, "energy_above_hull_meV_per_atom": 1, "cohesive_energy_eV_per_atom": 3.96, "band_gap_eV": 0.98, "gap_is_direct": true, "least_direct_gap_eV": 0.98, "density_g_per_cm3": 7.14, "volume_Å3_per_atom": 32.86, "magnetic_order": "antiferromagnetic", "kind_of_order_is_decided_in_this_method": true, "net_moment_μB_per_formula_unit": 0.0, "formation_energy_with_spin_orbit_eV_per_atom": -1.153, "band_gap_with_spin_orbit_eV": 0.79, "dimensions_of_bonding": 3, "is_polar": false, "nearest_neighbours_Å": {"Li–Po": 3.14, "Ce–Po": 3.27}, "neighbours": {"Li": "6 Po at 3.14 Å [octahedron, angles 86 to 94°]", "Ce": "6 Po at 3.27 Å [octahedron]", "Po": "3 Li at 3.14 Å and 3 Ce at 3.27 Å"}, "lowest_mixture_of_other_formulas": [{"formula": "Ce2Po3", "space_group": "Pnma", "share_of_atoms": 0.625, "formation_energy_eV_per_atom": -1.412, "structure_is_by_analogy": true}, {"formula": "Li2Po", "space_group": "Fm-3m", "share_of_atoms": 0.375, "formation_energy_eV_per_atom": -0.981, "structure_is_by_analogy": true}], "energy_above_that_mixture_meV_per_atom": 1}, "notes_on_the_results": {"notes": ["The relaxed crystal is itself among the listed phases, one built by analogy with a form of RbCeTe₂.", "Spin–orbit coupling changes the gap by at most a third, and on average narrows the direct gaps by under a third of the least one, so the bands are taken not to be inverted by it.", "Beside the open 4f shell of trivalent Ce, the gap in r²SCAN+rVV10 usually opens at the 4f levels, and one of this size was typically a third of HSE06's in our tests."]}, "run_times": {"relaxation_and_ground_state": ["The learned potential PET-MAD, first guess at the structure, which DFT may not use (4 atoms): 9 s on 4 vCPUs (AMD EPYC).", "Our DFT code, r²SCAN+rVV10 single point, 10 runs: from 13 s (4 atoms, 108 k-points, light settings) to 3.3 min (8 atoms, 64 k-points, spin-polarised, light settings) on 4 vCPUs (Intel Xeon), summing to 11 min.", "Our DFT code, r²SCAN+rVV10 single point, 2 runs (16 atoms, spin-polarised, light settings): 57 s (49 k-points) and 57 s (64 k-points) on 16 vCPUs (Intel Xeon).", "Our DFT code, r²SCAN+rVV10 relaxation, 2 runs (4 atoms, 196 k-points, spin-polarised): 3.0 min (6 steps) and 3.7 min (10 steps) on 4 vCPUs (Intel Xeon).", "Our DFT code, r²SCAN+rVV10 relaxation, 2 runs (spin-polarised): 40 s (4 atoms, 320 k-points, 2 steps) and 2.0 min (8 atoms, 160 k-points, 4 steps) on 16 vCPUs (Intel Xeon).", "Our DFT code, r²SCAN+rVV10 single point with band energies, 2 runs (8 atoms, 160 k-points, spin-polarised): 72 s (bands at 38 k-points) and 1.9 min (bands at 162 k-points) on 16 vCPUs (Intel Xeon).", "Our DFT code, r²SCAN+rVV10 single point with band energies (8 atoms, 48 k-points, bands at 11 k-points, spin-polarised): 95 s on 4 vCPUs (Intel Xeon).", "Our DFT code, r²SCAN+rVV10+SOC single point with band energies, 2 runs (8 atoms, 48 k-points): 3.7 min (bands at 11 k-points) and 9.0 min (with a search for the band edges over many further k-points) on 16 vCPUs (Intel Xeon).", "Together these used 6.8 vCPU-hours."]}}